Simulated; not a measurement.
{"reaction": "Pt(CH3)3Cp + Zn(C2H5)2 → Pt(C2H5)(CH3)2Cp + Zn(C2H5)(CH3)", "what": "Exchange of ligands in the gas: CH3 on Pt changes places with C2H5 on the Zn of Zn(C2H5)2.", "abbreviations": {"Cp": "cyclopentadienyl, C5H5"}, "about": "One reaction of two uncharged molecules in the gas. The first is a precursor for atomic layer or chemical vapour deposition, a fragment of one or the product of its earlier exchanges, and the other a co-reactant, etchant, by-product or radical that it may meet. Such reactions run where doses overlap, and are only analogues of those on a surface. The reaction was listed by rule, so the same pair may react faster in another way, and its molecules may never have been made. Each is taken as a monomer, though some, such as BH3 and many of Al's, dimerise. Formulas show which atoms are joined, and no multiple bonds.", "method": {"program": "PySCF 2.15.1, in Gaussian basis sets with density fitting. Elements beyond Kr have scalar-relativistic core potentials, and lighter ones no relativity.", "search": "The learned potential OrbMol-v2 searched each molecule's shapes, conformers and spins. It sought the path from random guesses with the bonds half made, and by drawing the free molecules together, and followed each saddle down on both sides. Isomers of one complex are taken to interconvert freely.", "structures": "The lowest few forms of each molecule and the lowest path's saddles were relaxed in ωB97X-D3(BJ), in def2-TZVP with def2-SVP on C and H. So were that path's intermediates, and the reactants' complex and the deepest one where the potential binds them by over 34 kJ/mol, in one whole spin. That functional also gave the harmonic vibrations (by finite differences), the dipoles, the Mayer bond orders and the Hirshfeld charges, whose free atoms are spherical, spin-restricted Hartree–Fock ones.", "energies": "Single points on those structures in def2-TZVPD, with no counterpoise correction. ωB97M-V is the main method, and each molecule has the spin that is lowest in it. Open shells are unrestricted, and so is a singlet saddle, pair's complex or molecule with a partly filled d shell, where ωB97X-D3(BJ) finds that lower. Those states were tested for stability only in that functional, from which the others start. The d⁰ molecules of Cr, Ru and Os were tested too, unless a doubt says otherwise, but are taken as open shells only where all four functionals prefer that by 8 kJ/mol or more, since exact exchange favours it. Other singlet molecules are restricted and untested. r²SCAN has no exact exchange, and usually puts barriers too low. Spin–orbit coupling is left out, but for the levels of free O, OH and halogen atoms, which are from separate first-order PBE0 runs in our DFT code.", "thermal_terms": "Ideal gases at 1 bar, of rigid rotors with unscaled harmonic vibrations, each in one conformer. The entropy of modes under about 100 cm⁻¹ is damped by Grimme's formula. All the methods share these terms."}, "known_errors": ["Against measurements on small molecules, ωB97M-V missed three of our five marks. Its reaction enthalpies are off by 7 kJ/mol on average (8%) in 27 cases with no transition metal, which passed, and by 20 (24%) in 14 with one, which missed. Its 16 rates of abstraction are off threefold on average, which passed. Its 12 other rates are off twentyfold, and their changes between like cases by 106%, which missed. The worst are its only two of transition metals: Ti(NMe2)4 with NH3 is ten million times too slow, for no known reason, and Fe(CO)4 with H2, which changes spin, 20,000 times too fast. Its 20 activation energies are off by 7 kJ/mol (42%), which missed. In that order CCSD(T), which lacks that Ti case, is off by 6%, 16%, elevenfold, eightfold and 21%. Four more cases have no calculated rate. Nearly all the rates are of silanes and germanes, and none is of Mo, W, Ru, Rh or Ir, nor of an exchange between centres, a silylation, an addition to an oxo or a transfer of O.", "In 47 random cases with a rate, most of them small, a separate search from other random starts gave one over ten times higher in 1 (2%), by 300,000 times, and over ten times lower in 2.", "DFT refines only the potential's lowest saddle for a stage, unless that fails. "], "molecules": {"Pt(CH3)3Cp": {"spin": "singlet", "reacting_bonds": ["Pt–C 2.05 Å, order 0.94"], "charges_e": ["Pt +0.49"], "dipole_D": 1.34, "symmetry_number": 1}, "Zn(C2H5)2": {"spin": "singlet", "reacting_bonds": ["Zn–C 1.96 Å, order 0.97"], "charges_e": ["Zn +0.48"], "dipole_D": 0.13, "symmetry_number": 2}, "Pt(C2H5)(CH3)2Cp": {"spin": "singlet", "reacting_bonds": ["Pt–C 2.05 Å, order 0.91"], "charges_e": ["Pt +0.49"], "dipole_D": 1.16, "symmetry_number": 1}, "Zn(C2H5)(CH3)": {"spin": "singlet", "reacting_bonds": ["Zn–C 1.94 Å, order 1.01"], "charges_e": ["Zn +0.48"], "dipole_D": 0.09, "symmetry_number": 1}}, "reaction_enthalpy_at_298_K_kJ_mol": {"ωB97M-V": -22.8, "PW6B95-D3(BJ)": -21.7, "PBE0-D3(BJ)": -21.3, "r²SCAN-D4": -22.6, "range": "1.5 kJ/mol, 7% of their mean size", "signs": "agree"}, "of_which_zero_point_kJ_mol": 0.2, "reaction_entropy_at_298_K_J_mol_K": -12.8, "ωB97M-V_reaction_free_energy_at_1_bar_kJ_mol": {"100 °C": -18.4, "200 °C": -17.8, "300 °C": -17.3, "400 °C": -16.8}, "paths": [{"whole_spin": "singlet", "tries": 408, "path": "The lowest found, which DFT didn't confirm whole, so it has no rate. A lower one may exist.", "stages": [{"no_saddle_in_DFT": "The potential has one between the reactants' complex and an intermediate with both the old and the new bonds. DFT converged no saddle from it.", "electronic_energy_of_the_potentials_saddle_over_the_free_reactants_kJ_mol": {"ωB97M-V": 151.2, "PBE0-D3(BJ)": 145.5, "r²SCAN-D4": 137.5, "range": "13.7 kJ/mol, 9% of their mean size", "signs": "agree"}}, {"imaginary_mode_cm-1": "90i", "enthalpy_over_the_free_reactants_at_298_K_kJ_mol": {"ωB97M-V": 100.2, "PW6B95-D3(BJ)": 99.3, "PBE0-D3(BJ)": 95.3, "r²SCAN-D4": 83.8, "range": "16.4 kJ/mol, 17% of their mean size", "signs": "agree"}, "of_which_zero_point_kJ_mol": 2.8, "entropy_at_298_K_J_mol_K": -223.2, "parting": ["Pt–C 2.32 Å, order 0.39", "Zn–C 3.11 Å, order 0.03"], "forming": ["Pt–C 2.13 Å, order 0.85", "Zn–C 2.10 Å, order 0.69"], "other_bonds_between_the_two": ["Pt–Zn 2.56 Å, order 0.20", "C–Zn 2.70 Å, order 0.14"], "charge_on_the_first_reactants_atoms_e": 0.01, "structure_Å": "Pt 0.00 0.00 0.00; C -0.65 1.72 0.92; H -0.26 2.59 0.36; H -0.28 1.80 1.95; H -1.75 1.79 0.94; C -1.08 0.50 -1.69; H -0.31 1.03 -2.27; H -1.45 -0.36 -2.27; H -1.90 1.19 -1.46; C 0.98 -1.60 -1.36; H 1.92 -2.18 -1.25; H 1.32 -0.71 -1.90; H 0.31 -2.16 -2.02; C -1.82 -2.50 1.96; H -1.74 -3.01 2.92; C -1.84 -1.16 1.76; H -1.79 -0.39 2.52; C -1.91 -0.88 0.30; H -2.71 -0.18 0.00; C -2.02 -2.24 -0.32; H -2.13 -2.42 -1.39; C -1.94 -3.18 0.65; H -1.96 -4.27 0.51; Zn 0.65 -2.42 0.55; C 1.37 -3.81 1.73; H 1.05 -3.58 2.76; H 0.89 -4.77 1.48; C 2.90 -3.95 1.67; H 3.24 -4.21 0.65; H 3.40 -3.01 1.94; H 3.28 -4.73 2.35; C 1.90 0.41 0.87; H 2.09 1.49 0.78; H 2.70 -0.10 0.31; C 1.98 0.02 2.35; H 2.96 0.30 2.79; H 1.20 0.51 2.95; H 1.87 -1.07 2.51"}], "lowest_complexes_found": [{"what": "an intermediate with both the old and the new bonds", "enthalpy_over_the_free_reactants_at_298_K_kJ_mol": {"ωB97M-V": 78.4, "PW6B95-D3(BJ)": 79.5, "PBE0-D3(BJ)": 71.4, "r²SCAN-D4": 63.2, "range": "16.3 kJ/mol, 22% of their mean size", "signs": "agree"}, "entropy_at_298_K_J_mol_K": -206.2, "parting": ["Pt–C 2.27 Å, order 0.55", "Zn–C 2.34 Å, order 0.39"], "forming": ["Pt–C 2.16 Å, order 0.45", "Zn–C 2.19 Å, order 0.49"], "other_bonds_between_the_two": ["Pt–Zn 2.47 Å, order 0.20", "Pt–C 2.49 Å, order 0.17", "Pt–H 2.05 Å, order 0.15", "C–C 4.22 Å, order 0.13"], "charge_on_the_first_reactants_atoms_e": -0.15}]}], "doubts": ["Some of these results are doubtful; see the notes after them."], "notes_on_the_results": {"doubts": ["On the potential the singlet saddle's descent towards the reactants stops in a strained form, about 156 kJ/mol over them. The way between the two wasn't sought, so the barrier may be higher."]}, "run_times": ["search over shapes, conformers and spins, with the learned potential OrbMol-v2, 3 runs (12 to 23 atoms): 16 to 211 s each on 4 vCPUs (AMD EPYC, Intel Xeon).", "ωB97X-D3(BJ) relaxations and vibrations, and single points in four functionals, in PySCF, 3 runs (15 to 26 atoms): 303 to 3,668 s each on 8 vCPUs (AMD EPYC).", "search over shapes, conformers and spins, with the learned potential OrbMol-v2 (26 atoms): 312 s on 16 vCPUs (AMD EPYC).", "ωB97X-D3(BJ) relaxations and vibrations, and single points in four functionals, in PySCF (12 atoms): 303 s on 4 vCPUs (Intel Xeon).", "search for a reaction's path, with the learned potential OrbMol-v2, 2 runs (38 atoms): 3,250 to 5,675 s each on 16 vCPUs (AMD EPYC).", "ωB97X-D3(BJ) saddle search and vibrations, and single points in four functionals, in PySCF, 2 runs (38 atoms): 8,485 to 20,490 s each on 16 vCPUs (AMD EPYC).", "ωB97X-D3(BJ) relaxation of a complex, its vibrations, and single points in four functionals, in PySCF (38 atoms): 6,731 s on 16 vCPUs (AMD EPYC)."]}